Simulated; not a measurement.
{"property": "local vibrational modes of a defect", "host": "crystalline InGaZnO₄, with Ga and Zn ordered in rows", "formula": "InGaZnO4", "defect": "N on a site of O paired with a vacancy of In", "symbol": "N_O–v_In", "charge": "+1", "space_group_of_the_host": "P2/m", "series": ["Local modes of N on a site of O paired with another defect, in crystalline InGaZnO₄, with Ga and Zn ordered in rows", "Local modes of N_O–v_In in crystalline InGaZnO₄, with Ga and Zn ordered in rows, by charge", "Local modes of N_O–v_In(+1) across hosts"], "method": "Every value is calculated by DFT, and not measured, in the plane-wave PAW program VASP 6.6.1, and is in the meta-GGA r²SCAN unless it's under another method's name. The cell has 84 sites, on the lattice of r²SCAN in our DFT code, with one mean-value k-point, a cutoff of 500 eV and the PAW files Ga_d_GW, In_d, N_GW_new, O_GW_new and Zn_GW. Its charge has a uniform background, and its forces no correction for that. Each run began with a rough one in PBEsol, from neutral atoms, whose mismatch in charge can set off a BRMIX warning there. The form and spin that it starts from were the lowest at this charge in HSE06, in a search of many sites, shapes and spins in our DFT code, on an earlier build, in which this charge is stable for some Fermi levels. That leaves out states whose carrier spreads into the host's bands. Such a search misses a lower form in about 4% of cases. r²SCAN relaxed that start, and moved the light atom (N#1) by ±0.02 Å along three axes. The other force constants began as the perfect supercell's in r²SCAN, with guessed springs for new bonds. Those that a local mode needs were then calculated, by further moves along it, until at least 95% of it lay along calculated moves. That analysis is by our own code. To compare methods, the screened hybrid HSE06 and the GGAs PBEsol and RPBE were each set to relax the defect in that cell, and to move it there along the highest of those modes, up to three (only the highest of a degenerate set), allowing for a small change in their shape. All keep that one lattice. Each method's own would change its values. There is no dispersion term, spin–orbit coupling, temperature or zero-point expansion of the lattice.", "lab_check": "For modes of heavier atoms, r²SCAN passed a check against 45 measured lines in semiconductors, with none in an oxide. It found no mode for one. Its harmonic values of the rest were 2.0% off on average and 9% at worst, and its changes between defects in one host were 8% off, with the right sign in 269 of the 270 that were over 3%. HSE06 was about 2% off, and PBEsol and RPBE 3 to 4% too low. Over both H and heavier atoms, 45 isotope shifts were 4.6% off. Most of the measured lines were read in abstracts, reviews and tables, and no mode in a gap of the host's bands was among them.", "known_error": "In 95 defects in oxides, nitrides and other crystals with wide gaps, a cell of about twice this size changed local modes by 0.5% on average and 2.6% at most, but for one that relaxed otherwise. A 2×2×2 k-mesh changed those of about 120 defects by 0.2% on average and 3% at most. Harder PAW files at 950 eV changed 115 defects' modes by 0.5% on average and 7% at most. Moving every atom changed three defects' by at most 0.2%. A mode near a band's edge can count as local in one cell and not in another, and one can be missed if it's weakly localised, above all in a gap, or if it lies mostly on a displaced neighbour. Under 1,000 cm⁻¹ HSE06's values, which come from its forces, are now and then rough. ", "definitions": "A local mode here lies outside the perfect crystal's phonon bands (over 1% above their top, or in a gap and 2.5% clear of them), and has at least 30% of its kinetic energy on the light atoms and their neighbours. The defect's other atoms may have modes of their own, which are given apart, and only where they were calculated and lie over 2% above the bands. The point group is that of the atoms within about 3 Å of the defect, to 0.05 Å. Modes that it makes degenerate are given as one, at their mean, since the cell's shape and its k-points can split them, and can lower the point group too. Wavenumbers are harmonic unless they're called anharmonic, and are for each element's commonest isotope. Whether a mode shows in infrared absorption or Raman scattering isn't calculated. A light atom's force constants and own wavenumbers are with every other atom held, along its three principal axes, and aren't lines of a spectrum. Its quartiles are those of the wavenumbers among which its kinetic energy along that axis is shared once all atoms move. Inside the host's bands these are rough, since they rest mostly on the perfect crystal's force constants, and are no sharp lines. A small v is a vacancy.", "notes": ["In the search this charge was stable over less than 0.15 eV of Fermi levels in HSE06, so it may not occur in equilibrium.", "The calculated moves show that the defect has a further mode above the host's bands. It has no value here, as it lies mostly on other atoms, or wasn't calculated in full.", "HSE06 has no value for a mode that may mix strongly with others in that method, or that it found unstable.", "PBEsol has no value for a mode that may mix strongly with others in that method, or that it found unstable."], "structure_in_r²SCAN": {"shape": "One N lies between the sites, with 2 O at 1.38 to 1.39 Å. A 6-fold site of In is empty, 1.07 Å from the N. A 4-fold site of O is empty, 1.83 Å from the N. The two empty sites are 2.21 Å apart. Of the host's other atoms, these have drawn together: O–In from 3.38 to 2.43 Å and In–O from 3.38 to 2.38 Å. Of the host's other atoms, these have drawn apart: Zn–O from 1.98 to 2.69 Å.", "point_group": "C1", "atoms_Å": {"N#1": "0.000 0.000 0.000", "O#2": "0.598 0.513 1.131", "O#3": "0.859 -0.980 -0.492", "O#4": "2.496 -0.212 3.358", "O#5": "0.672 2.408 -1.952", "O#6": "-0.772 -0.297 -2.719"}, "largest_force_left_eV/Å": 0.009}, "electrons_in_r²SCAN": {"net_spin_μB": 1, "moments_in_the_atoms'_spheres_μB": {"N#1": 0.57, "O#2": 0.11, "O#3": 0.08}, "least_gap_within_one_spin_at_the_k_point_eV": 1.58, "energies_of_other_net_spins_above_it_unrelaxed_eV": {"3 μB": 2.65}}, "top_of_the_host's_phonon_bands_in_r²SCAN": "697 cm⁻¹, from the force constants of a perfect cell of 168 sites. Those lack the long-range field of the longest longitudinal optical waves, which may lie higher, or in a gap. Without that field a gap among the optical bands can also close, and a mode in it then isn't listed.", "local_modes": [{"r²SCAN_wavenumber_cm⁻¹": 1008, "degeneracy": 1, "lies": "45% above the host's phonon bands", "shares_of_its_kinetic_energy": {"N#1": 0.62, "O#2": 0.23, "O#3": 0.15}, "moves_for_a_longest_of_1": {"N#1": "-0.83 0.21 -0.52", "O#2": "0.36 0.09 0.44", "O#3": "0.36 -0.29 0.00"}, "changes_of_bonds_with_those_moves": {"N#1–O#2": 1.25, "N#1–O#3": 0.9}, "isotopes_in_r²SCAN": [{"change": "¹⁵N in place of ¹⁴N at N#1", "wavenumber_cm⁻¹": 988, "shift_cm⁻¹": -20.8}], "by_method_cm⁻¹": {"r²SCAN": 1008, "HSE06": 1079, "PBEsol": 991, "RPBE": 970}, "methods'_range_as_%_of_their_mean": 10.7}, {"r²SCAN_wavenumber_cm⁻¹": 811, "degeneracy": 1, "lies": "16% above the host's phonon bands", "motion": "N#1 moves to and fro between O#2 and O#3, lengthening one distance as it shortens the other: an asymmetric stretch.", "shares_of_its_kinetic_energy": {"N#1": 0.56, "O#3": 0.19, "O#2": 0.14}, "moves_for_a_longest_of_1": {"N#1": "-0.22 0.72 0.65", "O#2": "-0.08 -0.20 -0.42", "O#3": "0.32 -0.39 -0.19", "O#4": "0.06 -0.02 0.02", "O#6": "0.08 -0.12 0.01"}, "changes_of_bonds_with_those_moves": {"N#1–O#2": -1.16, "N#1–O#3": 1.42}, "isotopes_in_r²SCAN": [{"change": "¹⁵N in place of ¹⁴N at N#1", "wavenumber_cm⁻¹": 796, "shift_cm⁻¹": -14.7}], "by_method_cm⁻¹": {"r²SCAN": 811, "HSE06": 917, "PBEsol": 844, "RPBE": 786}, "methods'_range_as_%_of_their_mean": 15.5}, {"r²SCAN_wavenumber_cm⁻¹": 715, "degeneracy": 1, "lies": "3% above the host's phonon bands, but so near them that the longest longitudinal optical waves, which the cell lacks, may reach it", "motion": "It's mostly a motion of other atoms, with under a tenth of its kinetic energy on N#1.", "shares_of_its_kinetic_energy": {"O#3": 0.36, "O#2": 0.32, "O#6": 0.15, "N#1": 0.05}, "moves_for_a_longest_of_1": {"N#1": "0.32 -0.21 0.09", "O#2": "-0.27 0.68 0.58", "O#3": "-0.10 -0.44 -0.89", "O#4": "-0.05 0.02 -0.01", "O#6": "0.26 -0.60 0.06"}, "changes_of_bonds_with_those_moves": {"N#1–O#2": 0.48, "N#1–O#3": 0.25}, "isotopes_in_r²SCAN": [{"change": "¹⁵N in place of ¹⁴N at N#1", "wavenumber_cm⁻¹": 714, "shift_cm⁻¹": -1.3}], "by_method_cm⁻¹": {"r²SCAN": 715, "RPBE": 700}, "methods'_range_as_%_of_their_mean": 2.2}], "light_atoms_in_r²SCAN": [{"atom": "N#1", "neighbours_Å": {"O#2": 1.378, "O#3": 1.393}, "angle_between_them_°": 107, "principal_axes": [{"axis": "-0.83 0.22 -0.51", "force_constant_eV/Å²": 35.1, "own_wavenumber_cm⁻¹": 825, "quartiles_cm⁻¹": [310, 1010, 1010]}, {"axis": "-0.21 0.72 0.66", "force_constant_eV/Å²": 21.5, "own_wavenumber_cm⁻¹": 646, "quartiles_cm⁻¹": [210, 810, 810]}, {"axis": "0.51 0.65 -0.56", "force_constant_eV/Å²": 3.19, "own_wavenumber_cm⁻¹": 249, "quartiles_cm⁻¹": [210, 230, 270]}]}], "bonds_by_method_Å": {"mean from N#1 to O#2 and O#3": {"r²SCAN": 1.386, "HSE06": 1.365, "PBEsol": 1.375, "RPBE": 1.394}}, "host_crystal": {"primitive_cell_Å": ["6.6346 0.0248 0.0275", "-1.6479 2.8543 0.0000", "1.6985 0.9806 8.6074"], "supercell_matrices": {"84 sites": [[1, 2, -1], [0, -2, -1], [-1, 2, 0]]}}, "run_times": ["r²SCAN relaxation, force constants and local modes, in VASP, in the small cell (83 atoms): 16,282 s on 16 vCPUs (AMD EPYC).", "HSE06 relaxation and displacements, in VASP, in the small cell (83 atoms): 14,175 s on 32 vCPUs (AMD EPYC).", "PBEsol relaxation and displacements, in VASP, in the small cell (83 atoms): 2,921 s on 16 vCPUs (AMD EPYC).", "RPBE relaxation and displacements, in VASP, in the small cell (83 atoms): 3,319 s on 16 vCPUs (AMD EPYC).", "r²SCAN single point at another spin, in VASP, in the small cell (83 atoms): 370 s on 16 vCPUs (AMD EPYC)."]}